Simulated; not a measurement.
{"formula": "Nb4CP2", "space_group": "P-62m", "property": "Bader charges", "method": {"name": "r²SCAN, with Bader's analysis of the density", "program": "our DFT code", "known_error": "In our tests on over 100 crystals, our DFT code's and VASP's mean charges of an element differed by 0.01 e in the median, and by about 0.3 e at most, in perchlorates, where our DFT code's match a calculation with all the electrons."}, "notes": ["Sites are numbered by element in the order of the structure's list, and are given only where an element's atoms differ by 0.05 e or more.", "A Bader charge is not an oxidation state: in a salt it's usually smaller, and in an alloy it also counts how the atoms share the space.", "Our own script averages the atoms' charges, and gives any maximum of the density on a bond between two like atoms of a non-metal or metalloid to those atoms.", "Electrons between the atoms, as in an electride, count as an atom's unless the density has a maximum there."], "values": {"mean_charges_e": {"Nb": 1.22, "C": -1.87, "P": -1.5}, "charges_of_unlike_sites_e": {"Nb1": 1.43, "Nb2": 1.13, "Nb3": 1.16, "P1": -1.26, "P2": -1.66, "P3": -1.48}, "mean_basin_volumes_Å3": {"Nb": 13.5, "C": 11.5, "P": 18.2}}, "structure": {"cell": {"a": 10.241, "c": 3.363}, "sites": [["Nb", "3f", 0.1839, 0, 0], ["Nb", "3f", 0.4673, 0, 0], ["Nb", "6k", 0.2077, 0.7553, 0.5], ["C", "3g", 0.3288, 0, 0.5], ["P", "1b", 0, 0, 0.5], ["P", "2c", "1/3", "2/3", 0], ["P", "3f", 0.7182, 0, 0]], "relaxed_in": "r²SCAN", "starting_structure": "a guess, made by putting other elements into another crystal's structure, and relaxing or resizing it with learned potentials"}, "ground_state": {"method": "r²SCAN", "program": "our DFT code", "energy_above_hull_meV_per_atom": 3, "magnetic_order": "none"}, "run_times": {"this_property": ["Our DFT code, r²SCAN single point with Bader charges (21 atoms, 375 k-points): 19 s on 16 vCPUs (AMD EPYC)."]}}